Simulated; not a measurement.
{"series": "Thermal ALD on C54-TiSi₂(111) from Ti(N(CH3)2)2Cl2", "what_changes": "the co-reactant", "about": "These values are gathered from the members' own records, and the series may have further members that aren't given here. A pair of members is compared in the methods that have both. The methods disagree on it if two put it in opposite orders, each by more than any stated margin, and it's otherwise too close to tell if one is within that margin. Signs are counted likewise. A percentage is null where the mean size is within the margin. Agreement between methods doesn't show that they're right.", "quantities": [{"quantity": "the width of the film's window of self-limited growth up to 400 °C, in K (25 for each temperature in it)", "methods_and_checks": ["Our own mean-field simulations of thermal ALD on one face of the film, every 25 °C from 50 to 650 °C, with rate constants from plane-wave DFT: rev-vdW-DF2's structures and vibrations, and each functional's single points. Doses are 10 Pa of the precursor for 2 s and 100 Pa of each co-reactant for 10 s. optB88-vdW is close kin to rev-vdW-DF2, and RPBE has no dispersion, which can give a molecule a false barrier to landing. The model has only the film's own surface and buries free carbon only where a quantity says so, so it can miss the decomposition that ends a real window. It assumes that by-products never return, so that an uphill cycle can run, that a dose of Si or B limits itself, and that just one layer of a compound film can react in a cycle, and mixes freely. It also assumes that H and a co-reactant's own species don't crowd the precursor's, though in DFT's layers they do. Many windows rest on that, so a note gives rev-vdW-DF2's value with shared crowding where it differs. Each cycle has its own list of steps, whose choice can change a carbon-bearing precursor's growth hundreds of times, and decide whether there is any. A full layer can jam, since a step's products need their whole size in it, which can give a false lack of growth. Growth can be very sensitive to those sizes: making one residue 7% smaller cut one cycle's a hundredfold, and giving fragments that differ only in H their own sizes, in place of one, moved some onsets by over 200 K, in several functionals alike. Growth counts as the film's where it's near its composition, the precursor doesn't go on depositing with its residues, and no one foreign solid stays favoured, with over one atom a nm² of its foreign elements on the face, through all the doses (in unlimited growth, the precursor's) of the last cycle, or of most of the last ones where they swing. One usually is after some dose, so a real film may be impure. Growth doesn't count as self-limited where a longer dose of the precursor, or of a co-reactant with Al or Zn, was found to raise the deposit steeply, to several layers. All four functionals put every checked deposition from a halide, a carbonyl or RuO4 too far uphill, by about half of its enthalpy's mean size, so a lack of growth, or etching, may be false even where they agree. This model missed our pass mark against published processes (70% of each outcome right, and temperatures within 50 K, better than guessing their median and 75% in order). So did an earlier version, whose cases guided its changes. It ran at its own doses, on flat faces, and is fitted to no case, but wasn't built blind to any. Growth counted, self-limited or not, at any temperature that the paper tried, unless one foreign solid stayed favoured. The figures are rev-vdW-DF2's. Its new cases are too few for a pass. Of 6 processes that grew the metal, it grew it in 3, but all of those are just old cases with one more dose. In 6 that grew an oxide or a nitride, it grew no metal, but nothing else either. For 7 precursors, its temperatures of decomposition were a mean 219 K from the published ones (42% of the absolute temperature; +162 K with its sign), or 120 K (23%; +40 K) if their carbon can become graphite, against 85 K for guessing their median. Many of the published ones are only upper bounds, and one is disputed. On the old cases, which are no test of the changes, it grew the metal in 19 of the 24 that did (RPBE in 4, and rev-vdW-DF2 in 2 if every adsorbate crowds every other), and wrongly in 3 of the 11 that didn't. It was off by 78 K (16%; +58 K) in 18 lowest reported temperatures of growth, against 47 K for guessing, and by 267 K (50%; +255 K) in 8 of decomposition, or 126 K (24%; +37 K) with graphite, against 86 K. Temperatures outside 50 to 650 °C count as those ends, and without graphite 9 of the 15 precursors didn't decompose below 650 °C. Most of the processes that grew the metal burn the ligands of Ru, Rh or Ir, and none confirms the model's growth from a chloride, or of a silicide or an aluminide. The model also missed our pass mark on published processes for Co, Cu, Ni, Pt, W and four nitrides, with no silicide or aluminide among them. They were listed beforehand, but the model was then changed after runs on closely related cycles, and a few weren't calculated. In rev-vdW-DF2 it grew the metal in 13 of 15 that did (7 if every adsorbate crowds every other, and 4 in RPBE), though two of those were only a Cu precursor's own decomposition. The count stayed at 13 until more of nitrogen's steps were added, which made it 14, but that came after these results had been seen, so the gain is no test. It grew the metal in just 2 of 12 more that had been set aside as poorer tests. It grew a conducting nitride in 2 of 10 that did, and only from 450 °C. Of 28 that gave an oxide, another nitride or nothing, it wrongly grew the conductor in 11 (4 with that crowding), and nothing in 14. With O₂ or O₃ as the only co-reactant, all 12 processes of Co, Cu, Ni and W really gave oxides, but it gave the metal in 7. It was off by a mean 122 K (23% of the absolute temperature; +89 K with its sign) in 11 lowest reported temperatures of growth, most of all on the nitrides, against 79 K for guessing their median. In 11 temperatures of decomposition, many only bounds and none on Cu or Ni, it was off by 264 K (51%; +264 K), or 135 K (26%; +84 K) with graphite, against 66 K. Those figures count as 650 °C the 2 that didn't grow below that, and the 7 that didn't decompose (1 with graphite)."], "members": [{"member": "Si2Cl6 and then H2", "note": "Any metal from the precursor by itself grows at this compound face's rates, though it would soon cover the face, so such growth may be false. The precursor's carbon has no sink in the model's main runs, so any that stays shuts the face, and limits the growth by assumption. A lack of deposition by the precursor alone, or a window's upper end, is therefore no sign that it's stable. In the other limit, if its carbon can also become graphite with no barrier, which may be too easy, the precursor alone first goes on depositing at 225 °C in rev-vdW-DF2. Only bare C atoms and chains become graphite, so any other fragments can jam the face, and delay that by over 100 K. Up to 400 °C the film is etched as TiCl4 in only some functionals (250 to 275 °C in optB88-vdW), so that may be their error. Near or below the simulated amounts of N* and Si*, DFT's layers rebuild the face or react, so their saturation is unsure, and a real face may go on reacting.", "rev-vdW-DF2": 0.0, "r²SCAN+rVV10": 0.0, "optB88-vdW": 0.0, "RPBE": 0.0}, {"member": "Si2H6", "note": "Any metal from the precursor by itself grows at this compound face's rates, though it would soon cover the face, so such growth may be false. The precursor's carbon has no sink in the model's main runs, so any that stays shuts the face, and limits the growth by assumption. A lack of deposition by the precursor alone, or a window's upper end, is therefore no sign that it's stable. In the other limit, if its carbon can also become graphite with no barrier, which may be too easy, the precursor alone first goes on depositing at 225 °C in rev-vdW-DF2. Only bare C atoms and chains become graphite, so any other fragments can jam the face, and delay that by over 100 K. Near or below the simulated amounts of C* and Si*, DFT's layers rebuild the face or react, so their saturation is unsure, and a real face may go on reacting.", "rev-vdW-DF2": 0.0, "r²SCAN+rVV10": 0.0, "optB88-vdW": 0.0, "RPBE": 0.0}, {"member": "Si3H8", "note": "Any metal from the precursor by itself grows at this compound face's rates, though it would soon cover the face, so such growth may be false. The precursor's carbon has no sink in the model's main runs, so any that stays shuts the face, and limits the growth by assumption. A lack of deposition by the precursor alone, or a window's upper end, is therefore no sign that it's stable. In the other limit, if its carbon can also become graphite with no barrier, which may be too easy, the precursor alone first goes on depositing at 225 °C in rev-vdW-DF2. Only bare C atoms and chains become graphite, so any other fragments can jam the face, and delay that by over 100 K. Near or below the simulated amounts of C* and Si*, DFT's layers rebuild the face or react, so their saturation is unsure, and a real face may go on reacting.", "rev-vdW-DF2": 0.0, "r²SCAN+rVV10": 0.0, "optB88-vdW": 0.0, "RPBE": 0.0}, {"member": "SiCl4 and then H2", "note": "Any metal from the precursor by itself grows at this compound face's rates, though it would soon cover the face, so such growth may be false. The precursor's carbon has no sink in the model's main runs, so any that stays shuts the face, and limits the growth by assumption. A lack of deposition by the precursor alone, or a window's upper end, is therefore no sign that it's stable. In the other limit, if its carbon can also become graphite with no barrier, which may be too easy, the precursor alone first goes on depositing at 225 °C in rev-vdW-DF2. Only bare C atoms and chains become graphite, so any other fragments can jam the face, and delay that by over 100 K. Near or below the simulated amounts of N* and Si*, DFT's layers rebuild the face or react, so their saturation is unsure, and a real face may go on reacting.", "rev-vdW-DF2": 0.0, "r²SCAN+rVV10": 0.0, "optB88-vdW": 0.0, "RPBE": 0.0}, {"member": "SiH2Cl2", "note": "Any metal from the precursor by itself grows at this compound face's rates, though it would soon cover the face, so such growth may be false. The precursor's carbon has no sink in the model's main runs, so any that stays shuts the face, and limits the growth by assumption. A lack of deposition by the precursor alone, or a window's upper end, is therefore no sign that it's stable. In the other limit, if its carbon can also become graphite with no barrier, which may be too easy, the precursor alone first goes on depositing at 225 °C in rev-vdW-DF2. Only bare C atoms and chains become graphite, so any other fragments can jam the face, and delay that by over 100 K. Near or below the simulated amounts of C* and Si*, DFT's layers rebuild the face or react, so their saturation is unsure, and a real face may go on reacting.", "rev-vdW-DF2": 0.0, "r²SCAN+rVV10": 0.0, "optB88-vdW": 0.0, "RPBE": 0.0}, {"member": "SiH2I2", "note": "Any metal from the precursor by itself grows at this compound face's rates, though it would soon cover the face, so such growth may be false. The precursor's carbon has no sink in the model's main runs, so any that stays shuts the face, and limits the growth by assumption. A lack of deposition by the precursor alone, or a window's upper end, is therefore no sign that it's stable. In the other limit, if its carbon can also become graphite with no barrier, which may be too easy, the precursor alone first goes on depositing at 225 °C in rev-vdW-DF2. Only bare C atoms and chains become graphite, so any other fragments can jam the face, and delay that by over 100 K. Near or below the simulated amounts of C* and Si*, DFT's layers rebuild the face or react, so their saturation is unsure, and a real face may go on reacting.", "rev-vdW-DF2": 0.0, "r²SCAN+rVV10": 0.0, "optB88-vdW": 0.0, "RPBE": 0.0}, {"member": "SiH3CH3", "note": "Any metal from the precursor by itself grows at this compound face's rates, though it would soon cover the face, so such growth may be false. The precursor's carbon has no sink in the model's main runs, so any that stays shuts the face, and limits the growth by assumption. A lack of deposition by the precursor alone, or a window's upper end, is therefore no sign that it's stable. In the other limit, if its carbon can also become graphite with no barrier, which may be too easy, the precursor alone first goes on depositing at 225 °C in rev-vdW-DF2. Only bare C atoms and chains become graphite, so any other fragments can jam the face, and delay that by over 100 K. Near or below the simulated amounts of Si*, DFT's layers rebuild the face or react, so their saturation is unsure, and a real face may go on reacting.", "rev-vdW-DF2": 0.0, "r²SCAN+rVV10": 0.0, "optB88-vdW": 0.0, "RPBE": 0.0}, {"member": "SiH3Cl", "note": "Any metal from the precursor by itself grows at this compound face's rates, though it would soon cover the face, so such growth may be false. The precursor's carbon has no sink in the model's main runs, so any that stays shuts the face, and limits the growth by assumption. A lack of deposition by the precursor alone, or a window's upper end, is therefore no sign that it's stable. In the other limit, if its carbon can also become graphite with no barrier, which may be too easy, the precursor alone first goes on depositing at 225 °C in rev-vdW-DF2. Only bare C atoms and chains become graphite, so any other fragments can jam the face, and delay that by over 100 K. Near or below the simulated amounts of C* and Si*, DFT's layers rebuild the face or react, so their saturation is unsure, and a real face may go on reacting.", "rev-vdW-DF2": 0.0, "r²SCAN+rVV10": 0.0, "optB88-vdW": 0.0, "RPBE": 0.0}, {"member": "SiH3N(CH3)2", "note": "Any metal from the precursor by itself grows at this compound face's rates, though it would soon cover the face, so such growth may be false. The precursor's carbon has no sink in the model's main runs, so any that stays shuts the face, and limits the growth by assumption. A lack of deposition by the precursor alone, or a window's upper end, is therefore no sign that it's stable. In the other limit, if its carbon can also become graphite with no barrier, which may be too easy, the precursor alone first goes on depositing at 225 °C in rev-vdW-DF2. Only bare C atoms and chains become graphite, so any other fragments can jam the face, and delay that by over 100 K. Near or below the simulated amounts of C* and Si*, DFT's layers rebuild the face or react, so their saturation is unsure, and a real face may go on reacting.", "rev-vdW-DF2": 0.0, "r²SCAN+rVV10": 0.0, "optB88-vdW": 0.0, "RPBE": 0.0}, {"member": "SiH4", "note": "Any metal from the precursor by itself grows at this compound face's rates, though it would soon cover the face, so such growth may be false. The precursor's carbon has no sink in the model's main runs, so any that stays shuts the face, and limits the growth by assumption. A lack of deposition by the precursor alone, or a window's upper end, is therefore no sign that it's stable. In the other limit, if its carbon can also become graphite with no barrier, which may be too easy, the precursor alone first goes on depositing at 225 °C in rev-vdW-DF2. Only bare C atoms and chains become graphite, so any other fragments can jam the face, and delay that by over 100 K. Near or below the simulated amounts of C* and Si*, DFT's layers rebuild the face or react, so their saturation is unsure, and a real face may go on reacting.", "rev-vdW-DF2": 0.0, "r²SCAN+rVV10": 0.0, "optB88-vdW": 0.0, "RPBE": 0.0}, {"member": "SiH4 and then H2", "note": "Any metal from the precursor by itself grows at this compound face's rates, though it would soon cover the face, so such growth may be false. The precursor's carbon has no sink in the model's main runs, so any that stays shuts the face, and limits the growth by assumption. A lack of deposition by the precursor alone, or a window's upper end, is therefore no sign that it's stable. In the other limit, if its carbon can also become graphite with no barrier, which may be too easy, the precursor alone first goes on depositing at 225 °C in rev-vdW-DF2. Only bare C atoms and chains become graphite, so any other fragments can jam the face, and delay that by over 100 K. Near or below the simulated amounts of N* and Si*, DFT's layers rebuild the face or react, so their saturation is unsure, and a real face may go on reacting.", "rev-vdW-DF2": 0.0, "r²SCAN+rVV10": 0.0, "optB88-vdW": 0.0, "RPBE": 0.0}, {"member": "SiHCl3 and then H2", "note": "Any metal from the precursor by itself grows at this compound face's rates, though it would soon cover the face, so such growth may be false. The precursor's carbon has no sink in the model's main runs, so any that stays shuts the face, and limits the growth by assumption. A lack of deposition by the precursor alone, or a window's upper end, is therefore no sign that it's stable. In the other limit, if its carbon can also become graphite with no barrier, which may be too easy, the precursor alone first goes on depositing at 225 °C in rev-vdW-DF2. Only bare C atoms and chains become graphite, so any other fragments can jam the face, and delay that by over 100 K. In rev-vdW-DF2 at 125 to 175 and 250 to 400 °C a dose converts or removes nearly all of the main solid in the one layer within reach, so with a deeper reach it might go on. Near or below the simulated amounts of N* and Si*, DFT's layers rebuild the face or react, so their saturation is unsure, and a real face may go on reacting.", "rev-vdW-DF2": 0.0, "r²SCAN+rVV10": 0.0, "optB88-vdW": 0.0, "RPBE": 0.0}], "agreement": {"margin": 25.0, "all methods but RPBE": {"on_each_member's_sign": {"agree": 0, "disagree": 0, "too_close_to_tell": 12}, "on_each_pair's_order": {"agree": 0, "disagree": 0, "too_close_to_tell": 66}}, "all methods": {"on_each_member's_sign": {"agree": 0, "disagree": 0, "too_close_to_tell": 12}, "on_each_pair's_order": {"agree": 0, "disagree": 0, "too_close_to_tell": 66}}, "r²SCAN+rVV10 against rev-vdW-DF2": {"on_each_member's_sign": {"agree": 0, "disagree": 0, "too_close_to_tell": 12}, "on_each_pair's_order": {"agree": 0, "disagree": 0, "too_close_to_tell": 66}, "mean_difference": 0.0, "mean_absolute_difference_as_percent_of_the_mean_size": null, "mean_absolute_difference_in_changes_between_members_as_percent_of_their_mean_size": null}, "optB88-vdW against rev-vdW-DF2": {"on_each_member's_sign": {"agree": 0, "disagree": 0, "too_close_to_tell": 12}, "on_each_pair's_order": {"agree": 0, "disagree": 0, "too_close_to_tell": 66}, "mean_difference": 0.0, "mean_absolute_difference_as_percent_of_the_mean_size": null, "mean_absolute_difference_in_changes_between_members_as_percent_of_their_mean_size": null}, "RPBE against rev-vdW-DF2": {"on_each_member's_sign": {"agree": 0, "disagree": 0, "too_close_to_tell": 12}, "on_each_pair's_order": {"agree": 0, "disagree": 0, "too_close_to_tell": 66}, "mean_difference": 0.0, "mean_absolute_difference_as_percent_of_the_mean_size": null, "mean_absolute_difference_in_changes_between_members_as_percent_of_their_mean_size": null}}}]}